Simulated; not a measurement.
{"series": "Vacancies, alone or with a guest, diffusing along the coincidence interface of NiAl(110) with Ta-terminated WC-type TaN(0001)", "what_changes": "the moving element", "about": "These values are gathered from the members' own records, and the series may have further members that aren't given here. A pair of members is compared in the methods that have both. The methods disagree on it if two put it in opposite orders, each by more than any stated margin, and it's otherwise too close to tell if one is within that margin. Signs are counted likewise. A percentage is null where the mean size is within the margin. Agreement between methods doesn't show that they're right.", "quantities": [{"quantity": "migration barrier in the easiest direction, in eV", "methods_and_checks": [{"for": ["the Al vacancy", "Si in place of Ni, with one Ni vacancy", "P in place of Ni, with one Ni vacancy", "S in place of Ni, with one Ni vacancy", "Cl in place of Ni, with one Ni vacancy", "Ti in place of Ni, with one Ni vacancy", "the Ni vacancy", "Cu in place of Ni, with one Ni vacancy"], "about": "r²SCAN forms and saddles in the DFT code, from a learned potential's search, with the other methods as single points on those structures, scaled to their own lattices. They're at 0 K, with one defect in a small periodic cell. Each migration barrier counts from the lowest state in its own cell, so an interface that binds the mover can have a higher one than the crystal and still carry more. A migration barrier leaves out the cost of forming the defect. Antisites weren't sought beside a guest, while one of the host's own defects stands for any small group that was found with that atom less or more. Guests weren't tried inside the liner or cap. This sort missed its lab check, of activation energies along wires' interfaces. Differences between liners or caps were off by 0.39 eV, or 128% of their measured size. Real liners and caps are often amorphous, and ours are crystals."}, {"for": ["Mn in place of Ni, with one Ni vacancy"], "about": "r²SCAN forms and saddles in the DFT code, from a learned potential's search, with the other methods as single points on those structures, scaled to their own lattices. They're at 0 K, with one defect in a small periodic cell. Each migration barrier counts from the lowest state in its own cell, so an interface that binds the mover can have a higher one than the crystal and still carry more. A migration barrier leaves out the cost of forming the defect. Antisites weren't sought beside a guest, while one of the host's own defects stands for any small group that was found with that atom less or more. Guests weren't tried inside the liner or cap. This sort missed its lab check, of activation energies along wires' interfaces. Differences between liners or caps were off by 0.39 eV, or 128% of their measured size. Real liners and caps are often amorphous, and ours are crystals."}], "members": [{"member": "the Al vacancy", "note": "At the interface its lowest form is Ni on Al and an empty site of Ni, which in r²SCAN is 0.64 eV under the lowest listed one with no antisite. In the perfect crystal its lowest form is Ni on Al and an empty site of Ni, which in r²SCAN is 0.48 eV under the lowest listed one with no antisite. For the Al vacancy, at the interface: in this narrow cell it can travel through its periodic image, by a closed row of displaced atoms or by leaving a part of itself behind, which is no lone defect's route. Such forms, and the hops whose proposed paths do so, were set aside. ", "r²SCAN": 2.62, "PBEsol": 2.54, "RPBE": 2.22}, {"member": "Si in place of Ni, with one Ni vacancy", "note": "At the interface its lowest form is Al on Ni, Si on Al and an empty site of Ni, which in r²SCAN is 1.16 eV under the lowest listed one with no antisite. In the perfect crystal its lowest form is Al on Ni, Si on Al and an empty site of Ni, which in r²SCAN is 0.19 eV under the lowest listed one with no antisite. For Si in place of Ni, with one Ni vacancy, at the interface: its lowest form has an atom on another element's site, and might come apart. Such forms weren't sought systematically, so other cells may have one that was missed. In r²SCAN, at the relaxations' settings, it lies 0.20 eV under the lowest relaxed form with none, from which its barriers would be that much lower. The relaxed hops of its routes don't pass that form, so its barriers assume equilibrium between the forms, and leaving it may take more. For Si in place of Ni, with one Ni vacancy, at the interface: its route along [001] passes a form with an atom on another element's site, and such routes weren't sought systematically. At the interface a lone Ni vacancy's lowest route passes through antisites in r²SCAN. Those weren't sought systematically beside the guest, so the guest's barrier may be too high, and its values don't compare with that vacancy's.", "r²SCAN": 3.57, "PBEsol": 3.22, "RPBE": 2.86}, {"member": "P in place of Ni, with one Ni vacancy", "note": "For P in place of Ni, with one Ni vacancy, at the interface: its route along [001] passes a form with an atom on another element's site, and such routes weren't sought systematically. At the interface a lone Ni vacancy's lowest route passes through antisites in r²SCAN. Those weren't sought systematically beside the guest, so the guest's barrier may be too high, and its values don't compare with that vacancy's.", "r²SCAN": 3.77, "PBEsol": 3.53, "RPBE": 3.22}, {"member": "S in place of Ni, with one Ni vacancy", "note": "For S in place of Ni, with one Ni vacancy, at the interface: in this narrow cell it can travel through its periodic image, by a closed row of displaced atoms or by leaving a part of itself behind, which is no lone defect's route. Such forms, and the hops whose proposed paths do so, were set aside. For S in place of Ni, with one Ni vacancy, at the interface: its route along [001] passes a form with an atom on another element's site, and such routes weren't sought systematically. At the interface a lone Ni vacancy's lowest route passes through antisites in r²SCAN. Those weren't sought systematically beside the guest, so the guest's barrier may be too high, and its values don't compare with that vacancy's.", "r²SCAN": 4.06, "PBEsol": 3.75, "RPBE": 3.51}, {"member": "Cl in place of Ni, with one Ni vacancy", "note": "For Cl in place of Ni, with one Ni vacancy, at the interface: its route along [001] passes a form with an atom on another element's site, and such routes weren't sought systematically. At the interface a lone Ni vacancy's lowest route passes through antisites in r²SCAN. Those weren't sought systematically beside the guest, so the guest's barrier may be too high, and its values don't compare with that vacancy's.", "r²SCAN": 4.07, "PBEsol": 3.78, "RPBE": 3.5}, {"member": "Ti in place of Ni, with one Ni vacancy", "note": "For Ti in place of Ni, with one Ni vacancy, at the interface: in this narrow cell it can travel through its periodic image, by a closed row of displaced atoms or by leaving a part of itself behind, which is no lone defect's route. Such forms, and the hops whose proposed paths do so, were set aside. For Ti in place of Ni, with one Ni vacancy, at the interface: its route along [001] passes a form with an atom on another element's site, and such routes weren't sought systematically. At the interface a lone Ni vacancy's lowest route passes through antisites in r²SCAN. Those weren't sought systematically beside the guest, so the guest's barrier may be too high, and its values don't compare with that vacancy's.", "r²SCAN": 4.39, "PBEsol": 4.14, "RPBE": 3.78}, {"member": "Mn in place of Ni, with one Ni vacancy", "note": "For Mn in place of Ni, with one Ni vacancy, at the interface: its route along [001] passes a form with an atom on another element's site, and such routes weren't sought systematically. At the interface a lone Ni vacancy's lowest route passes through antisites in r²SCAN. Those weren't sought systematically beside the guest, so the guest's barrier may be too high, and its values don't compare with that vacancy's.", "r²SCAN": 3.69, "PBEsol": 3.65, "RPBE": 3.16}, {"member": "the Ni vacancy", "note": "For the Ni vacancy, at the interface: in this narrow cell it can travel through its periodic image, by a closed row of displaced atoms or by leaving a part of itself behind, which is no lone defect's route. Such forms, and the hops whose proposed paths do so, were set aside. ", "r²SCAN": 2.67, "PBEsol": 2.53, "RPBE": 2.34}, {"member": "Cu in place of Ni, with one Ni vacancy", "note": "For Cu in place of Ni, with one Ni vacancy, at the interface: in this narrow cell it can travel through its periodic image, by a closed row of displaced atoms or by leaving a part of itself behind, which is no lone defect's route. Such forms, and the hops whose proposed paths do so, were set aside. At the interface a lone Ni vacancy's lowest route passes through antisites in r²SCAN. Those weren't sought systematically beside the guest, so the guest's barrier may be too high, and its values don't compare with that vacancy's.", "r²SCAN": 3.39, "PBEsol": 3.19, "RPBE": 2.88}], "agreement": {"margin": 0.05, "PBEsol against r²SCAN": {"on_each_member's_sign": {"agree": 9, "disagree": 0}, "on_each_pair's_order": {"agree": 32, "disagree": 1, "too_close_to_tell": 3}, "mean_difference": -0.211, "mean_absolute_difference_as_percent_of_the_mean_size": 5.9, "mean_absolute_difference_in_changes_between_members_as_percent_of_their_mean_size": 17.8}, "RPBE against r²SCAN": {"on_each_member's_sign": {"agree": 9, "disagree": 0}, "on_each_pair's_order": {"agree": 33, "disagree": 0, "too_close_to_tell": 3}, "mean_difference": -0.529, "mean_absolute_difference_as_percent_of_the_mean_size": 14.8, "mean_absolute_difference_in_changes_between_members_as_percent_of_their_mean_size": 17.9}}}, {"quantity": "segregation energy of the lowest state, in eV (negative where it's bound)", "methods_and_checks": [{"for": ["the Al vacancy", "Si in place of Ni, with one Ni vacancy", "P in place of Ni, with one Ni vacancy", "S in place of Ni, with one Ni vacancy", "Cl in place of Ni, with one Ni vacancy", "Ti in place of Ni, with one Ni vacancy", "the Ni vacancy", "Cu in place of Ni, with one Ni vacancy"], "about": "r²SCAN forms and saddles in the DFT code, from a learned potential's search, with the other methods as single points on those structures, scaled to their own lattices. They're at 0 K, with one defect in a small periodic cell. Each migration barrier counts from the lowest state in its own cell, so an interface that binds the mover can have a higher one than the crystal and still carry more. A migration barrier leaves out the cost of forming the defect. Antisites weren't sought beside a guest, while one of the host's own defects stands for any small group that was found with that atom less or more. Guests weren't tried inside the liner or cap. This sort missed its lab check, of activation energies along wires' interfaces. Differences between liners or caps were off by 0.39 eV, or 128% of their measured size. Real liners and caps are often amorphous, and ours are crystals. "}, {"for": ["Mn in place of Ni, with one Ni vacancy"], "about": "r²SCAN forms and saddles in the DFT code, from a learned potential's search, with the other methods as single points on those structures, scaled to their own lattices. They're at 0 K, with one defect in a small periodic cell. Each migration barrier counts from the lowest state in its own cell, so an interface that binds the mover can have a higher one than the crystal and still carry more. A migration barrier leaves out the cost of forming the defect. Antisites weren't sought beside a guest, while one of the host's own defects stands for any small group that was found with that atom less or more. Guests weren't tried inside the liner or cap. This sort missed its lab check, of activation energies along wires' interfaces. Differences between liners or caps were off by 0.39 eV, or 128% of their measured size. Real liners and caps are often amorphous, and ours are crystals. "}], "members": [{"member": "the Al vacancy", "note": "At the interface its lowest form is Ni on Al and an empty site of Ni, which in r²SCAN is 0.64 eV under the lowest listed one with no antisite. In the perfect crystal its lowest form is Ni on Al and an empty site of Ni, which in r²SCAN is 0.48 eV under the lowest listed one with no antisite. For the Al vacancy, at the interface: in this narrow cell it can travel through its periodic image, by a closed row of displaced atoms or by leaving a part of itself behind, which is no lone defect's route. Such forms, and the hops whose proposed paths do so, were set aside. ", "r²SCAN": -1.34, "PBEsol": -1.27, "RPBE": -1.15}, {"member": "Si in place of Ni, with one Ni vacancy", "note": "At the interface its lowest form is Al on Ni, Si on Al and an empty site of Ni, which in r²SCAN is 1.16 eV under the lowest listed one with no antisite. In the perfect crystal its lowest form is Al on Ni, Si on Al and an empty site of Ni, which in r²SCAN is 0.19 eV under the lowest listed one with no antisite. For Si in place of Ni, with one Ni vacancy, at the interface: its lowest form has an atom on another element's site, and might come apart. Such forms weren't sought systematically, so other cells may have one that was missed. In r²SCAN, at the relaxations' settings, it lies 0.20 eV under the lowest relaxed form with none, from which its barriers would be that much lower. The relaxed hops of its routes don't pass that form, so its barriers assume equilibrium between the forms, and leaving it may take more. For Si in place of Ni, with one Ni vacancy, at the interface: its route along [001] passes a form with an atom on another element's site, and such routes weren't sought systematically. For Si in place of Ni, with one Ni vacancy, in the perfect crystal: its lowest form has an atom on another element's site, and might come apart. Such forms weren't sought systematically, so other cells may have one that was missed. In r²SCAN, at the relaxations' settings, it lies 0.13 eV under the lowest relaxed form with none, from which its barriers would be that much lower. For Si in place of Ni, with one Ni vacancy, in the perfect crystal: its route in any direction passes a form with an atom on another element's site, and such routes weren't sought systematically. At the interface a lone Ni vacancy's lowest route passes through antisites in r²SCAN. Those weren't sought systematically beside the guest, so the guest's barrier may be too high, and its values don't compare with that vacancy's.", "r²SCAN": -1.86, "PBEsol": -1.77, "RPBE": -1.69}, {"member": "P in place of Ni, with one Ni vacancy", "note": "For P in place of Ni, with one Ni vacancy, at the interface: its route along [001] passes a form with an atom on another element's site, and such routes weren't sought systematically. For P in place of Ni, with one Ni vacancy, in the perfect crystal: its route in any direction passes a form with an atom on another element's site, and such routes weren't sought systematically. At the interface a lone Ni vacancy's lowest route passes through antisites in r²SCAN. Those weren't sought systematically beside the guest, so the guest's barrier may be too high, and its values don't compare with that vacancy's.", "r²SCAN": -2.53, "PBEsol": -2.36, "RPBE": -2.26}, {"member": "S in place of Ni, with one Ni vacancy", "note": "For S in place of Ni, with one Ni vacancy, at the interface: in this narrow cell it can travel through its periodic image, by a closed row of displaced atoms or by leaving a part of itself behind, which is no lone defect's route. Such forms, and the hops whose proposed paths do so, were set aside. For S in place of Ni, with one Ni vacancy, at the interface: its route along [001] passes a form with an atom on another element's site, and such routes weren't sought systematically. At the interface a lone Ni vacancy's lowest route passes through antisites in r²SCAN. Those weren't sought systematically beside the guest, so the guest's barrier may be too high, and its values don't compare with that vacancy's.", "r²SCAN": -2.61, "PBEsol": -2.42, "RPBE": -2.33}, {"member": "Cl in place of Ni, with one Ni vacancy", "note": "For Cl in place of Ni, with one Ni vacancy, at the interface: its route along [001] passes a form with an atom on another element's site, and such routes weren't sought systematically. At the interface a lone Ni vacancy's lowest route passes through antisites in r²SCAN. Those weren't sought systematically beside the guest, so the guest's barrier may be too high, and its values don't compare with that vacancy's.", "r²SCAN": -1.98, "PBEsol": -1.85, "RPBE": -1.66}, {"member": "Ti in place of Ni, with one Ni vacancy", "note": "For Ti in place of Ni, with one Ni vacancy, at the interface: in this narrow cell it can travel through its periodic image, by a closed row of displaced atoms or by leaving a part of itself behind, which is no lone defect's route. Such forms, and the hops whose proposed paths do so, were set aside. For Ti in place of Ni, with one Ni vacancy, at the interface: its route along [001] passes a form with an atom on another element's site, and such routes weren't sought systematically. At the interface a lone Ni vacancy's lowest route passes through antisites in r²SCAN. Those weren't sought systematically beside the guest, so the guest's barrier may be too high, and its values don't compare with that vacancy's.", "r²SCAN": -1.68, "PBEsol": -1.56, "RPBE": -1.49}, {"member": "Mn in place of Ni, with one Ni vacancy", "note": "For Mn in place of Ni, with one Ni vacancy, at the interface: its route along [001] passes a form with an atom on another element's site, and such routes weren't sought systematically. At the interface a lone Ni vacancy's lowest route passes through antisites in r²SCAN. Those weren't sought systematically beside the guest, so the guest's barrier may be too high, and its values don't compare with that vacancy's.", "r²SCAN": -1.09, "PBEsol": -0.89, "RPBE": -0.89}, {"member": "the Ni vacancy", "note": "For the Ni vacancy, at the interface: in this narrow cell it can travel through its periodic image, by a closed row of displaced atoms or by leaving a part of itself behind, which is no lone defect's route. Such forms, and the hops whose proposed paths do so, were set aside. ", "r²SCAN": -0.49, "PBEsol": -0.44, "RPBE": -0.39}, {"member": "Cu in place of Ni, with one Ni vacancy", "note": "For Cu in place of Ni, with one Ni vacancy, at the interface: in this narrow cell it can travel through its periodic image, by a closed row of displaced atoms or by leaving a part of itself behind, which is no lone defect's route. Such forms, and the hops whose proposed paths do so, were set aside. At the interface a lone Ni vacancy's lowest route passes through antisites in r²SCAN. Those weren't sought systematically beside the guest, so the guest's barrier may be too high, and its values don't compare with that vacancy's.", "r²SCAN": -0.69, "PBEsol": -0.65, "RPBE": -0.59}], "agreement": {"margin": 0.05, "PBEsol against r²SCAN": {"on_each_member's_sign": {"agree": 9, "disagree": 0}, "on_each_pair's_order": {"agree": 36, "disagree": 0}, "mean_difference": 0.118, "mean_absolute_difference_as_percent_of_the_mean_size": 7.4, "mean_absolute_difference_in_changes_between_members_as_percent_of_their_mean_size": 8.0}, "RPBE against r²SCAN": {"on_each_member's_sign": {"agree": 9, "disagree": 0}, "on_each_pair's_order": {"agree": 35, "disagree": 0, "too_close_to_tell": 1}, "mean_difference": 0.202, "mean_absolute_difference_as_percent_of_the_mean_size": 12.8, "mean_absolute_difference_in_changes_between_members_as_percent_of_their_mean_size": 10.0}}}, {"quantity": "migration barrier in the easiest direction less the perfect crystal's, in eV", "methods_and_checks": [{"for": ["the Al vacancy", "Si in place of Ni, with one Ni vacancy", "P in place of Ni, with one Ni vacancy", "S in place of Ni, with one Ni vacancy", "Cl in place of Ni, with one Ni vacancy", "Ti in place of Ni, with one Ni vacancy", "the Ni vacancy", "Cu in place of Ni, with one Ni vacancy"], "about": "r²SCAN forms and saddles in the DFT code, from a learned potential's search, with the other methods as single points on those structures, scaled to their own lattices. They're at 0 K, with one defect in a small periodic cell. Each migration barrier counts from the lowest state in its own cell, so an interface that binds the mover can have a higher one than the crystal and still carry more. A migration barrier leaves out the cost of forming the defect. Antisites weren't sought beside a guest, while one of the host's own defects stands for any small group that was found with that atom less or more. Guests weren't tried inside the liner or cap. This sort missed its lab check, of activation energies along wires' interfaces. Differences between liners or caps were off by 0.39 eV, or 128% of their measured size. Real liners and caps are often amorphous, and ours are crystals."}, {"for": ["Mn in place of Ni, with one Ni vacancy"], "about": "r²SCAN forms and saddles in the DFT code, from a learned potential's search, with the other methods as single points on those structures, scaled to their own lattices. They're at 0 K, with one defect in a small periodic cell. Each migration barrier counts from the lowest state in its own cell, so an interface that binds the mover can have a higher one than the crystal and still carry more. A migration barrier leaves out the cost of forming the defect. Antisites weren't sought beside a guest, while one of the host's own defects stands for any small group that was found with that atom less or more. Guests weren't tried inside the liner or cap. This sort missed its lab check, of activation energies along wires' interfaces. Differences between liners or caps were off by 0.39 eV, or 128% of their measured size. Real liners and caps are often amorphous, and ours are crystals."}], "members": [{"member": "the Al vacancy", "note": "At the interface its lowest form is Ni on Al and an empty site of Ni, which in r²SCAN is 0.64 eV under the lowest listed one with no antisite. In the perfect crystal its lowest form is Ni on Al and an empty site of Ni, which in r²SCAN is 0.48 eV under the lowest listed one with no antisite. For the Al vacancy, at the interface: in this narrow cell it can travel through its periodic image, by a closed row of displaced atoms or by leaving a part of itself behind, which is no lone defect's route. Such forms, and the hops whose proposed paths do so, were set aside. ", "r²SCAN": 0.63, "PBEsol": 0.64, "RPBE": 0.57}, {"member": "Si in place of Ni, with one Ni vacancy", "note": "At the interface its lowest form is Al on Ni, Si on Al and an empty site of Ni, which in r²SCAN is 1.16 eV under the lowest listed one with no antisite. In the perfect crystal its lowest form is Al on Ni, Si on Al and an empty site of Ni, which in r²SCAN is 0.19 eV under the lowest listed one with no antisite. For Si in place of Ni, with one Ni vacancy, at the interface: its lowest form has an atom on another element's site, and might come apart. Such forms weren't sought systematically, so other cells may have one that was missed. In r²SCAN, at the relaxations' settings, it lies 0.20 eV under the lowest relaxed form with none, from which its barriers would be that much lower. The relaxed hops of its routes don't pass that form, so its barriers assume equilibrium between the forms, and leaving it may take more. For Si in place of Ni, with one Ni vacancy, at the interface: its route along [001] passes a form with an atom on another element's site, and such routes weren't sought systematically. For Si in place of Ni, with one Ni vacancy, in the perfect crystal: its lowest form has an atom on another element's site, and might come apart. Such forms weren't sought systematically, so other cells may have one that was missed. In r²SCAN, at the relaxations' settings, it lies 0.13 eV under the lowest relaxed form with none, from which its barriers would be that much lower. For Si in place of Ni, with one Ni vacancy, in the perfect crystal: its route in any direction passes a form with an atom on another element's site, and such routes weren't sought systematically. At the interface a lone Ni vacancy's lowest route passes through antisites in r²SCAN. Those weren't sought systematically beside the guest, so the guest's barrier may be too high, and its values don't compare with that vacancy's.", "r²SCAN": 1.39, "PBEsol": 1.16, "RPBE": 1.05}, {"member": "P in place of Ni, with one Ni vacancy", "note": "For P in place of Ni, with one Ni vacancy, at the interface: its route along [001] passes a form with an atom on another element's site, and such routes weren't sought systematically. For P in place of Ni, with one Ni vacancy, in the perfect crystal: its route in any direction passes a form with an atom on another element's site, and such routes weren't sought systematically. At the interface a lone Ni vacancy's lowest route passes through antisites in r²SCAN. Those weren't sought systematically beside the guest, so the guest's barrier may be too high, and its values don't compare with that vacancy's.", "r²SCAN": 1.78, "PBEsol": 1.58, "RPBE": 1.4}, {"member": "S in place of Ni, with one Ni vacancy", "note": "For S in place of Ni, with one Ni vacancy, at the interface: in this narrow cell it can travel through its periodic image, by a closed row of displaced atoms or by leaving a part of itself behind, which is no lone defect's route. Such forms, and the hops whose proposed paths do so, were set aside. For S in place of Ni, with one Ni vacancy, at the interface: its route along [001] passes a form with an atom on another element's site, and such routes weren't sought systematically. At the interface a lone Ni vacancy's lowest route passes through antisites in r²SCAN. Those weren't sought systematically beside the guest, so the guest's barrier may be too high, and its values don't compare with that vacancy's.", "r²SCAN": 1.39, "PBEsol": 1.25, "RPBE": 1.2}, {"member": "Cl in place of Ni, with one Ni vacancy", "note": "For Cl in place of Ni, with one Ni vacancy, at the interface: its route along [001] passes a form with an atom on another element's site, and such routes weren't sought systematically. At the interface a lone Ni vacancy's lowest route passes through antisites in r²SCAN. Those weren't sought systematically beside the guest, so the guest's barrier may be too high, and its values don't compare with that vacancy's.", "r²SCAN": 1.04, "PBEsol": 0.99, "RPBE": 0.92}, {"member": "Ti in place of Ni, with one Ni vacancy", "note": "For Ti in place of Ni, with one Ni vacancy, at the interface: in this narrow cell it can travel through its periodic image, by a closed row of displaced atoms or by leaving a part of itself behind, which is no lone defect's route. Such forms, and the hops whose proposed paths do so, were set aside. For Ti in place of Ni, with one Ni vacancy, at the interface: its route along [001] passes a form with an atom on another element's site, and such routes weren't sought systematically. At the interface a lone Ni vacancy's lowest route passes through antisites in r²SCAN. Those weren't sought systematically beside the guest, so the guest's barrier may be too high, and its values don't compare with that vacancy's.", "r²SCAN": 1.52, "PBEsol": 1.4, "RPBE": 1.31}, {"member": "Mn in place of Ni, with one Ni vacancy", "note": "For Mn in place of Ni, with one Ni vacancy, at the interface: its route along [001] passes a form with an atom on another element's site, and such routes weren't sought systematically. At the interface a lone Ni vacancy's lowest route passes through antisites in r²SCAN. Those weren't sought systematically beside the guest, so the guest's barrier may be too high, and its values don't compare with that vacancy's.", "r²SCAN": 0.84, "PBEsol": 0.95, "RPBE": 0.76}, {"member": "the Ni vacancy", "note": "For the Ni vacancy, at the interface: in this narrow cell it can travel through its periodic image, by a closed row of displaced atoms or by leaving a part of itself behind, which is no lone defect's route. Such forms, and the hops whose proposed paths do so, were set aside. ", "r²SCAN": -0.12, "PBEsol": -0.11, "RPBE": -0.04}, {"member": "Cu in place of Ni, with one Ni vacancy", "note": "For Cu in place of Ni, with one Ni vacancy, at the interface: in this narrow cell it can travel through its periodic image, by a closed row of displaced atoms or by leaving a part of itself behind, which is no lone defect's route. Such forms, and the hops whose proposed paths do so, were set aside. At the interface a lone Ni vacancy's lowest route passes through antisites in r²SCAN. Those weren't sought systematically beside the guest, so the guest's barrier may be too high, and its values don't compare with that vacancy's.", "r²SCAN": 0.56, "PBEsol": 0.52, "RPBE": 0.48}], "agreement": {"margin": 0.05, "PBEsol against r²SCAN": {"on_each_member's_sign": {"agree": 9, "disagree": 0}, "on_each_pair's_order": {"agree": 34, "disagree": 0, "too_close_to_tell": 2}, "mean_difference": -0.0722, "mean_absolute_difference_as_percent_of_the_mean_size": 9.8, "mean_absolute_difference_in_changes_between_members_as_percent_of_their_mean_size": 18.9}, "RPBE against r²SCAN": {"on_each_member's_sign": {"agree": 8, "disagree": 0, "too_close_to_tell": 1}, "on_each_pair's_order": {"agree": 35, "disagree": 0, "too_close_to_tell": 1}, "mean_difference": -0.153, "mean_absolute_difference_as_percent_of_the_mean_size": 16.6, "mean_absolute_difference_in_changes_between_members_as_percent_of_their_mean_size": 24.3}}}, {"quantity": "activation energy of that mover's dilute flux in the easiest direction less the perfect crystal's, in eV (with the segregation energy counted)", "methods_and_checks": [{"for": ["the Al vacancy", "Si in place of Ni, with one Ni vacancy", "P in place of Ni, with one Ni vacancy", "S in place of Ni, with one Ni vacancy", "Cl in place of Ni, with one Ni vacancy", "Ti in place of Ni, with one Ni vacancy", "the Ni vacancy", "Cu in place of Ni, with one Ni vacancy"], "about": "r²SCAN forms and saddles in the DFT code, from a learned potential's search, with the other methods as single points on those structures, scaled to their own lattices. They're at 0 K, with one defect in a small periodic cell. Each migration barrier counts from the lowest state in its own cell, so an interface that binds the mover can have a higher one than the crystal and still carry more. A migration barrier leaves out the cost of forming the defect. Antisites weren't sought beside a guest, while one of the host's own defects stands for any small group that was found with that atom less or more. Guests weren't tried inside the liner or cap. This sort missed its lab check, of activation energies along wires' interfaces. Differences between liners or caps were off by 0.39 eV, or 128% of their measured size. Real liners and caps are often amorphous, and ours are crystals. "}, {"for": ["Mn in place of Ni, with one Ni vacancy"], "about": "r²SCAN forms and saddles in the DFT code, from a learned potential's search, with the other methods as single points on those structures, scaled to their own lattices. They're at 0 K, with one defect in a small periodic cell. Each migration barrier counts from the lowest state in its own cell, so an interface that binds the mover can have a higher one than the crystal and still carry more. A migration barrier leaves out the cost of forming the defect. Antisites weren't sought beside a guest, while one of the host's own defects stands for any small group that was found with that atom less or more. Guests weren't tried inside the liner or cap. This sort missed its lab check, of activation energies along wires' interfaces. Differences between liners or caps were off by 0.39 eV, or 128% of their measured size. Real liners and caps are often amorphous, and ours are crystals. "}], "members": [{"member": "the Al vacancy", "note": "At the interface its lowest form is Ni on Al and an empty site of Ni, which in r²SCAN is 0.64 eV under the lowest listed one with no antisite. In the perfect crystal its lowest form is Ni on Al and an empty site of Ni, which in r²SCAN is 0.48 eV under the lowest listed one with no antisite. For the Al vacancy, at the interface: in this narrow cell it can travel through its periodic image, by a closed row of displaced atoms or by leaving a part of itself behind, which is no lone defect's route. Such forms, and the hops whose proposed paths do so, were set aside. ", "r²SCAN": -0.71, "PBEsol": -0.64, "RPBE": -0.58}, {"member": "Si in place of Ni, with one Ni vacancy", "note": "At the interface its lowest form is Al on Ni, Si on Al and an empty site of Ni, which in r²SCAN is 1.16 eV under the lowest listed one with no antisite. In the perfect crystal its lowest form is Al on Ni, Si on Al and an empty site of Ni, which in r²SCAN is 0.19 eV under the lowest listed one with no antisite. For Si in place of Ni, with one Ni vacancy, at the interface: its lowest form has an atom on another element's site, and might come apart. Such forms weren't sought systematically, so other cells may have one that was missed. In r²SCAN, at the relaxations' settings, it lies 0.20 eV under the lowest relaxed form with none, from which its barriers would be that much lower. The relaxed hops of its routes don't pass that form, so its barriers assume equilibrium between the forms, and leaving it may take more. For Si in place of Ni, with one Ni vacancy, at the interface: its route along [001] passes a form with an atom on another element's site, and such routes weren't sought systematically. For Si in place of Ni, with one Ni vacancy, in the perfect crystal: its lowest form has an atom on another element's site, and might come apart. Such forms weren't sought systematically, so other cells may have one that was missed. In r²SCAN, at the relaxations' settings, it lies 0.13 eV under the lowest relaxed form with none, from which its barriers would be that much lower. For Si in place of Ni, with one Ni vacancy, in the perfect crystal: its route in any direction passes a form with an atom on another element's site, and such routes weren't sought systematically. At the interface a lone Ni vacancy's lowest route passes through antisites in r²SCAN. Those weren't sought systematically beside the guest, so the guest's barrier may be too high, and its values don't compare with that vacancy's.", "r²SCAN": -0.47, "PBEsol": -0.6, "RPBE": -0.64}, {"member": "P in place of Ni, with one Ni vacancy", "note": "For P in place of Ni, with one Ni vacancy, at the interface: its route along [001] passes a form with an atom on another element's site, and such routes weren't sought systematically. For P in place of Ni, with one Ni vacancy, in the perfect crystal: its route in any direction passes a form with an atom on another element's site, and such routes weren't sought systematically. At the interface a lone Ni vacancy's lowest route passes through antisites in r²SCAN. Those weren't sought systematically beside the guest, so the guest's barrier may be too high, and its values don't compare with that vacancy's.", "r²SCAN": -0.75, "PBEsol": -0.78, "RPBE": -0.86}, {"member": "S in place of Ni, with one Ni vacancy", "note": "For S in place of Ni, with one Ni vacancy, at the interface: in this narrow cell it can travel through its periodic image, by a closed row of displaced atoms or by leaving a part of itself behind, which is no lone defect's route. Such forms, and the hops whose proposed paths do so, were set aside. For S in place of Ni, with one Ni vacancy, at the interface: its route along [001] passes a form with an atom on another element's site, and such routes weren't sought systematically. At the interface a lone Ni vacancy's lowest route passes through antisites in r²SCAN. Those weren't sought systematically beside the guest, so the guest's barrier may be too high, and its values don't compare with that vacancy's.", "r²SCAN": -1.22, "PBEsol": -1.16, "RPBE": -1.13}, {"member": "Cl in place of Ni, with one Ni vacancy", "note": "For Cl in place of Ni, with one Ni vacancy, at the interface: its route along [001] passes a form with an atom on another element's site, and such routes weren't sought systematically. At the interface a lone Ni vacancy's lowest route passes through antisites in r²SCAN. Those weren't sought systematically beside the guest, so the guest's barrier may be too high, and its values don't compare with that vacancy's.", "r²SCAN": -0.93, "PBEsol": -0.86, "RPBE": -0.74}, {"member": "Ti in place of Ni, with one Ni vacancy", "note": "For Ti in place of Ni, with one Ni vacancy, at the interface: in this narrow cell it can travel through its periodic image, by a closed row of displaced atoms or by leaving a part of itself behind, which is no lone defect's route. Such forms, and the hops whose proposed paths do so, were set aside. For Ti in place of Ni, with one Ni vacancy, at the interface: its route along [001] passes a form with an atom on another element's site, and such routes weren't sought systematically. At the interface a lone Ni vacancy's lowest route passes through antisites in r²SCAN. Those weren't sought systematically beside the guest, so the guest's barrier may be too high, and its values don't compare with that vacancy's.", "r²SCAN": -0.16, "PBEsol": -0.15, "RPBE": -0.18}, {"member": "Mn in place of Ni, with one Ni vacancy", "note": "For Mn in place of Ni, with one Ni vacancy, at the interface: its route along [001] passes a form with an atom on another element's site, and such routes weren't sought systematically. At the interface a lone Ni vacancy's lowest route passes through antisites in r²SCAN. Those weren't sought systematically beside the guest, so the guest's barrier may be too high, and its values don't compare with that vacancy's.", "r²SCAN": -0.25, "PBEsol": 0.06, "RPBE": -0.13}, {"member": "the Ni vacancy", "note": "For the Ni vacancy, at the interface: in this narrow cell it can travel through its periodic image, by a closed row of displaced atoms or by leaving a part of itself behind, which is no lone defect's route. Such forms, and the hops whose proposed paths do so, were set aside. ", "r²SCAN": -0.61, "PBEsol": -0.55, "RPBE": -0.43}, {"member": "Cu in place of Ni, with one Ni vacancy", "note": "For Cu in place of Ni, with one Ni vacancy, at the interface: in this narrow cell it can travel through its periodic image, by a closed row of displaced atoms or by leaving a part of itself behind, which is no lone defect's route. Such forms, and the hops whose proposed paths do so, were set aside. At the interface a lone Ni vacancy's lowest route passes through antisites in r²SCAN. Those weren't sought systematically beside the guest, so the guest's barrier may be too high, and its values don't compare with that vacancy's.", "r²SCAN": -0.12, "PBEsol": -0.13, "RPBE": -0.12}], "agreement": {"margin": 0.05, "PBEsol against r²SCAN": {"on_each_member's_sign": {"agree": 8, "disagree": 1}, "on_each_pair's_order": {"agree": 30, "disagree": 2, "too_close_to_tell": 4}, "mean_difference": 0.0456, "mean_absolute_difference_as_percent_of_the_mean_size": 14.4, "mean_absolute_difference_in_changes_between_members_as_percent_of_their_mean_size": 28.6}, "RPBE against r²SCAN": {"on_each_member's_sign": {"agree": 9, "disagree": 0}, "on_each_pair's_order": {"agree": 29, "disagree": 3, "too_close_to_tell": 4}, "mean_difference": 0.0456, "mean_absolute_difference_as_percent_of_the_mean_size": 19.3, "mean_absolute_difference_in_changes_between_members_as_percent_of_their_mean_size": 34.3}}}]}